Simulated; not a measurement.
{"material": "Fm-3m Th(111) on Fm-3m LaP(100)", "family": "metals on semiconductors and insulators", "design": {"substrate": "LaP", "film": "Th", "fit": 1}, "method": "One abrupt interface between two stoichiometric slabs in vacuum, at 0 K, with the film strained to the substrate. Indices are on the axes of each space group's standard setting. Each crystal was relaxed beforehand in r²SCAN+rVV10 in VASP. The learned potential PET-MAD ranked its faces and endings, and with D3 chose the arrangement, and but for magnetic metals and some other magnets set the film's thinning and inner displacements and each slab's far face, which DFT holds as they are. r²SCAN+rVV10 in our DFT code (PAW, 480 eV, dipole correction) relaxed up to 6 Å on each side of the interface, and the same atoms of each slab alone, for up to three pairs of endings. The values are those of the pair with the highest work of separation less the cost of its two cuts, which is the potential's. That pair's bare film is then compared, by its shape, with a table, made once beforehand, of the substrates that this library's calculations relaxed for the same cut of its face. Here the most like of them lies clearly above the lowest in a cell that tiles this one, of those with no more paired anions. So the film is also started from that lowest slab, strained to fit, and relaxed and run in the same way as the search's. It ends 0.16 J/m² lower, so the work of separation, the film's bare levels and the dipole are that film's. Band edges are those of the unstrained bulk crystals in HSE06, plus any spin–orbit shift, lined up by the atoms' potentials in each slab's middle, and followed to the interface along any field there. The spin–orbit shifts of LaP are HSE06's own, on that build. They're how far the whole zone's edges move, against the mean potential, when the coupling is turned on.", "check_against_measurements": {"summary": "The barriers were compared with published measurements on 249 pairs, whatever face was measured and with a pair's two barriers related by its measured gap, and were 0.45 eV off for electrons and 0.53 for holes (root mean square), with the largest misses on wide gaps. Their differences between two substrates under one metal beat predicting none, though for electrons only narrowly without the gaps of over 5 eV, but those between two metals on one substrate didn't: they were 0.44 eV off against 0.38, though 70% of those measured at 0.2 eV or more had the right sign. The works were compared with those of 62 pairs, mostly from liquid drops on ceramics or glass and then raised by 28% (the median by which the solid metals' calculated surface energies exceed their liquids' measured surface tensions), and were 0.76 J/m² too high on average, most of all on nitrides, SiC and diamond, and their differences were worse than predicting none (1.04 against 0.54 J/m²). The dipole is unchecked. Where two metals' barriers were calculated to differ by 0.65 eV or more, the measured difference was typically a third of that, so a ranking of metals is the calculation's, and may not hold in real contacts. The 25 electron barriers that were calculated at 0.6 eV or less, with 1.5 eV or more for holes, were 0.5 eV too low on average. About a fifth of the library was added after this comparison: most of its magnets, ordered alloys and semimetals, every crystal of over 24 atoms, and those with Pr, Nd or a noble gas. Eleven electron barriers with those metals, seven of them Cr's, were then 0.77 eV off, or 0.43 without Cr on BN, which was 2.2 eV too low. Three more were stopped unfinished.", "properties": {"electron barrier": {"bar": "missed, with an error in a change of substrate of 0.63 eV, against a bar of 0.40 and 1.31 for predicting no change", "least_change_taken_as_resolved": "0.65 eV"}, "hole barrier": {"bar": "missed, with an error in a change of substrate of 0.80 eV, against a bar of 0.40 and 1.71 for predicting no change", "least_change_taken_as_resolved": "0.8 eV"}}, "failed": {"a barrier's change between two metals on one substrate": "an error of 0.44 eV, against a bar of 0.40 and 0.38 for predicting no change", "work of separation": "an error in a change of 1.04 J/m², against a bar of 0.45 and 0.54 for predicting no change"}}, "known_limit": "Against measurements of liquid metals on crystals with a gap, this method's works of separation did worse than predicting no change. They are those of ideal, clean faces, and can be many times the measured ones, above all on diamond, SiC and nitrides. Our DFT code often warns that a k-mesh, which is shifted off Γ, lacks the crystal's symmetry. For 107 bulk crystals with that warning, the HSE06 gaps were within 0.1 eV of VASP's. Its effect on the slabs is untested.", "warnings": ["Nothing tests how far the two crystals would react in time, or whether this interface could be grown. Other faces, endings or oxygen contents can give very different values."], "caution": "Some of these results are doubtful; see the notes after them.", "substrate": {"formula": "LaP", "space_group": "Fm-3m", "lattice_lengths_A": [6.05, 6.05, 6.05], "face": "(100)", "cells_in_the_ending": 1, "outer_planes_before_relaxing": "LaP, LaP at 3.0 Å", "on_the_relaxed_bare_face": "each element's outermost atom lies at a depth of 0.0 Å for P and 0.0 Å for La", "hse06_gap_eV": 0.07, "r2scan_rvv10_gap_without_spin_orbit_coupling_eV": 0.05, "spin_orbit_coupling_included": true, "bare_ionisation_energy_eV": 3.98, "bare_electron_affinity_eV": 3.91}, "film": {"formula": "Th", "space_group": "Fm-3m", "lattice_lengths_A": [5.022, 5.022, 5.022], "face": "(111)", "cells_in_the_ending": 1, "outer_planes_before_relaxing": "Th, Th at 2.9 Å", "note": "The lattice lengths are the unstrained crystal's, and the bare levels the strained film's.", "bare_work_function_eV": 3.61}, "fit": "5 cells of Th(111) on 3 of LaP(100), with [1-21] along [001], in 54.9 Å² and 68 atoms; the film is strained by +2.2% and −1.6% in the plane", "values": {"electron_barrier_eV": -0.47, "hole_barrier_eV": 0.54, "work_of_separation_J_per_m2": null, "shortest_distance_across_A": 3.01, "interface_dipole_eV": 0.17}, "standard_errors": {"electron_barrier_eV": 0.47, "hole_barrier_eV": 0.47, "interface_dipole_eV": 0.47}, "definitions": {"electron_barrier_eV": "The substrate's conduction edge less the Fermi level.", "hole_barrier_eV": "The Fermi level less the substrate's valence edge.", "work_of_separation_J_per_m2": "The energy to part the interface into two relaxed slabs, with the film still strained.", "shortest_distance_across_A": "The shortest distance between an atom of the substrate and one of the film.", "interface_dipole_eV": "How far joining raises the film's levels against the substrate's, from where a common vacuum level puts them.", "standard_errors": "Rough allowances for tied endings, a field in a slab, charge in r²SCAN's bands or a semimetal's gap on the k-mesh. They aren't statistical, and leave out the method's own error."}, "search": ["LaP ends, before relaxing and in one cell of its face, in LaP, LaP at 3.0 Å"], "other_endings": [], "bonding": "shortest distance across 3.01 Å (Th–P, the film's atom first); contacts within 1.17 times their covalent radii and 0.7 Å of both atoms' shortest: Th–P 14.6 per nm² at 3.01–3.51 Å, Th–La 12.8 per nm² at 3.43–3.78 Å", "structure": {"cell_A": [[4.278, 4.278, 0.0], [-8.556, 4.278, 0.0], [0.0, 0.0, 46.08]], "symbols": "La P La P La P La P La P La P La P La P La P La P La P La P La P La P La P La P La P La P La P La P La P La P La P La P Th Th Th Th Th Th Th Th Th Th Th Th Th Th Th Th Th Th Th Th", "substrate_atoms": 48, "positions_from_the_learned_potential_A": [[-2.14, 6.43, 6.92], [-4.28, 4.29, 6.87], [-4.28, 4.29, 9.87], [-2.14, 6.42, 9.84], [-2.14, 6.42, 12.85], [-4.28, 4.28, 12.85], [-4.28, 4.28, 15.87], [-2.14, 6.42, 15.87], [-2.14, 6.42, 18.9], [-4.28, 4.28, 18.9], [-4.28, 4.28, 21.92], [-2.14, 6.42, 21.92], [-2.13, 6.42, 24.86], [-4.28, 4.27, 24.9], [-4.22, 4.27, 27.74], [-2.11, 6.51, 28.24], [2.14, 2.15, 6.92], [-0.0, 0.01, 6.87], [0.0, 0.01, 9.87], [2.13, 2.14, 9.84], [2.14, 2.14, 12.85], [0.0, 0.0, 12.85], [0.0, 0.0, 15.87], [2.14, 2.14, 15.87], [2.14, 2.14, 18.9], [0.0, 0.0, 18.9], [0.0, 0.0, 21.92], [2.14, 2.14, 21.92], [-6.41, 6.42, 24.87], [4.27, 4.28, 24.88], [0.02, 0.02, 27.73], [-6.36, 6.43, 28.17], [-2.14, 2.15, 6.92], [-0.0, 4.29, 6.87], [0.0, 4.29, 9.87], [-2.14, 2.14, 9.84], [-2.14, 2.14, 12.85], [0.0, 4.28, 12.85], [0.0, 4.28, 15.87], [-2.14, 2.14, 15.87], [-2.14, 2.14, 18.9], [0.0, 4.28, 18.9], [0.0, 4.28, 21.92], [-2.14, 2.14, 21.92], [-2.15, 2.12, 24.85], [-0.01, 4.27, 24.9], [-0.06, 4.22, 27.74], [-2.25, 2.0, 28.33], [-2.36, 6.9, 39.21], [-1.28, 5.4, 36.41], [0.62, 4.76, 33.61], [-1.07, 3.09, 30.84], [-0.65, 0.91, 39.21], [-3.84, 7.97, 36.41], [-1.91, 7.31, 33.59], [-3.6, 5.86, 30.78], [-5.78, 6.05, 39.21], [-4.7, 4.55, 36.41], [-2.85, 3.91, 33.58], [-0.13, 6.44, 30.64], [-3.21, 3.48, 39.21], [-2.13, 1.98, 36.41], [-0.21, 1.29, 33.58], [2.3, 4.03, 30.63], [0.21, 4.34, 39.21], [1.29, 2.84, 36.41], [-5.4, 6.52, 33.61], [-6.8, 4.79, 30.72]], "relaxed_positions_A": [[-2.14, 6.43, 6.92], [-4.28, 4.29, 6.87], [-4.28, 4.29, 9.87], [-2.14, 6.42, 9.84], [-2.14, 6.42, 12.85], [-4.28, 4.28, 12.85], [-4.28, 4.28, 15.87], [-2.14, 6.42, 15.87], [-2.14, 6.42, 18.9], [-4.28, 4.28, 18.9], [-4.28, 4.28, 21.92], [-2.14, 6.42, 21.92], [-2.13, 6.42, 24.9], [-4.27, 4.27, 24.93], [-4.2, 4.3, 27.77], [-2.08, 6.56, 28.32], [2.14, 2.15, 6.92], [-0.0, 0.01, 6.87], [0.0, 0.01, 9.87], [2.13, 2.14, 9.84], [2.14, 2.14, 12.85], [0.0, 0.0, 12.85], [0.0, 0.0, 15.87], [2.14, 2.14, 15.87], [2.14, 2.14, 18.9], [0.0, 0.0, 18.9], [0.0, 0.0, 21.92], [2.14, 2.14, 21.92], [-6.41, 6.42, 24.91], [4.28, 4.28, 24.92], [0.01, 0.04, 27.75], [-6.33, 6.43, 28.21], [-2.14, 2.15, 6.92], [-0.0, 4.29, 6.87], [0.0, 4.29, 9.87], [-2.14, 2.14, 9.84], [-2.14, 2.14, 12.85], [0.0, 4.28, 12.85], [0.0, 4.28, 15.87], [-2.14, 2.14, 15.87], [-2.14, 2.14, 18.9], [0.0, 4.28, 18.9], [0.0, 4.28, 21.92], [-2.14, 2.14, 21.92], [-2.14, 2.14, 24.89], [0.01, 4.29, 24.94], [-0.06, 4.21, 27.79], [-2.22, 2.02, 28.41], [-2.53, 6.8, 39.4], [-1.45, 5.31, 36.6], [0.49, 4.69, 33.74], [-0.97, 3.19, 30.94], [-0.82, 0.82, 39.4], [-4.02, 7.87, 36.6], [-2.07, 7.27, 33.72], [-3.59, 5.77, 30.81], [-5.95, 5.95, 39.4], [-4.87, 4.45, 36.6], [-2.96, 3.84, 33.75], [-0.06, 6.51, 30.74], [-3.38, 3.38, 39.4], [-2.31, 1.88, 36.6], [-0.38, 1.24, 33.7], [2.35, 4.09, 30.7], [0.04, 4.24, 39.4], [1.12, 2.74, 36.6], [-5.52, 6.41, 33.7], [-6.88, 4.79, 30.72]], "largest_force_eV_per_A": 0.06}, "notes_on_the_results": {"warnings": ["r²SCAN all but closes LaP's gap, so its edges are less sure.", "The Fermi level has reached r²SCAN's own conduction band, whose carriers hold it back, so the barriers are less sure. The edges are read just behind the relaxed atoms.", "A negative barrier's size isn't reliable, since the edges were corrected after the charge had settled, and the k-mesh misses the band's extremum. It means that there is little or no barrier, and that the other is about the gap.", "Alone, the slab of Th has rearranged, moving an atom of Th by 2.0 Å. Its bare levels are that slab's, and the work is measured against it.", "The joined cell is the search's own, and wasn't started again from the lower bare film, so it may not be the lowest. A lower one would have a higher work, and could have another line-up and dipole.", "The comparison with measurements had each search's own bare slabs and joined cell, so it doesn't test a work that is found this way.", "The comparison with measurements had no search of the whole zone, and took every spin–orbit shift from r²SCAN, so it doesn't test how the edges of LaP are found here."], "why_null": "Values of work_of_separation_J_per_m2 that aren't known to be sound are left out."}, "run_times": ["structure search with the learned potential PET-MAD and D3 (68 atoms): 80 s on 16 vCPUs (AMD EPYC).", "r²SCAN+rVV10 potentials and edges of a bulk crystal in our DFT code (2 atoms): 5 s on 16 vCPUs (AMD EPYC).", "HSE06 band edges of a bulk crystal in our DFT code (2 atoms): 6 s on 16 vCPUs (AMD EPYC).", "r²SCAN+rVV10 relaxation of a slab in our DFT code, 2 runs (48 to 68 atoms): 47 to 307 s each on 16 vCPUs (AMD EPYC, Intel Xeon).", "r²SCAN+rVV10 single point of a slab in our DFT code, 2 runs (48 to 68 atoms): 43 to 253 s each on 16 vCPUs (AMD EPYC, Intel Xeon).", "r²SCAN+rVV10 relaxation of a slab in our DFT code (20 atoms): 81 s on 16 vCPUs (AMD EPYC).", "r²SCAN+rVV10 single point of a slab in our DFT code (20 atoms): 70 s on 16 vCPUs (Intel Xeon).", "r²SCAN+rVV10 relaxation of the film that starts from the table's slab in our DFT code (20 atoms): 149 s on 16 vCPUs (Intel Xeon).", "r²SCAN+rVV10 single point of the film that starts from the table's slab in our DFT code (20 atoms): 58 s on 16 vCPUs (Intel Xeon).", "HSE06 band edges of LaP, at listed points and over the zone, in our DFT code (2 atoms): 10 s on 16 vCPUs (AMD EPYC).", "HSE06 band edges of LaP over the zone, without and with spin–orbit coupling, each started from r²SCAN, in our DFT code (2 atoms): 48 s on 16 vCPUs (Intel Xeon)."]}